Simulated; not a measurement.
{"series": "Thermal ALD on NbSi₂(10-12) with SiH2I2", "what_changes": "the metal's precursor", "about": "These values are gathered from the members' own records, and the series may have further members that aren't given here. A pair of members is compared in the methods that have both. The methods disagree on it if two put it in opposite orders, each by more than any stated margin, and it's otherwise too close to tell if one is within that margin. Signs are counted likewise. A percentage is null where the mean size is within the margin. Agreement between methods doesn't show that they're right.", "quantities": [{"quantity": "the lowest temperature at which the film grows, limited or not, in K", "methods_and_checks": ["Our own mean-field simulations of thermal ALD on one face of the film, every 25 °C from 50 to 650 °C, with rate constants from plane-wave DFT: rev-vdW-DF2's structures and vibrations, and each functional's single points. The model has only the film's own surface and buries free carbon only where a quantity says so, so it can miss the decomposition that ends a real window. It assumes that by-products never return, so that an uphill cycle can run, that a dose of Si or B limits itself, and that just one layer of a compound film can react in a cycle, and mixes freely. It also assumes that H and a co-reactant's own species don't crowd the precursor's, though in DFT's layers they do. Many windows rest on that, so a note gives rev-vdW-DF2's value with shared crowding where it differs. Each cycle has its own list of steps, whose choice can change a carbon-bearing precursor's growth hundreds of times, and decide whether there is any. A full layer can jam, since a step's products need their whole size in it, which can give a false lack of growth. Growth can be very sensitive to those sizes: making one residue 7% smaller cut one cycle's a hundredfold, and giving fragments that differ only in H their own sizes, in place of one, moved some onsets by over 200 K, in several functionals alike. Growth counts as the film's where it's near its composition, the precursor doesn't go on depositing with its residues, and no one foreign solid stays favoured, with over one atom a nm² of its foreign elements on the face, through all the doses (in unlimited growth, the precursor's) of the last cycle, or of most of the last ones where they swing. One usually is after some dose, so a real film may be impure. Growth doesn't count as self-limited where a longer dose of the precursor, or of a co-reactant with Al or Zn, was found to raise the deposit steeply, to several layers. All four functionals put every checked deposition from a halide, a carbonyl or RuO4 too far uphill, by about half of its enthalpy's mean size, so a lack of growth, or etching, may be false even where they agree. This model missed our pass mark against published processes (70% of each outcome right, and temperatures within 50 K, better than guessing their median and 75% in order). So did an earlier version, whose cases guided its changes. It ran at its own doses, on flat faces, and is fitted to no case, but wasn't built blind to any. Growth counted, self-limited or not, at any temperature that the paper tried, unless one foreign solid stayed favoured. The figures are rev-vdW-DF2's. Its new cases are too few for a pass. Of 6 processes that grew the metal, it grew it in 3, but all of those are just old cases with one more dose. In 6 that grew an oxide or a nitride, it grew no metal, but nothing else either. For 7 precursors, its temperatures of decomposition were a mean 219 K from the published ones (42% of the absolute temperature; +162 K with its sign), or 120 K (23%; +40 K) if their carbon can become graphite, against 85 K for guessing their median. Many of the published ones are only upper bounds, and one is disputed. On the old cases, which are no test of the changes, it grew the metal in 19 of the 24 that did (RPBE in 4, and rev-vdW-DF2 in 2 if every adsorbate crowds every other), and wrongly in 3 of the 11 that didn't. It was off by 78 K (16%; +58 K) in 18 lowest reported temperatures of growth, against 47 K for guessing, and by 267 K (50%; +255 K) in 8 of decomposition, or 126 K (24%; +37 K) with graphite, against 86 K. Temperatures outside 50 to 650 °C count as those ends, and without graphite 9 of the 15 precursors didn't decompose below 650 °C. Most of the processes that grew the metal burn the ligands of Ru, Rh or Ir, and none confirms the model's growth from a chloride, or of a silicide or an aluminide. The model also missed our pass mark on published processes for Co, Cu, Ni, Pt, W and four nitrides, with no silicide or aluminide among them. They were listed beforehand, but the model was then changed after runs on closely related cycles, and a few weren't calculated. In rev-vdW-DF2 it grew the metal in 13 of 15 that did (7 if every adsorbate crowds every other, and 4 in RPBE), though two of those were only a Cu precursor's own decomposition. The count stayed at 13 until more of nitrogen's steps were added, which made it 14, but that came after these results had been seen, so the gain is no test. It grew the metal in just 2 of 12 more that had been set aside as poorer tests. It grew a conducting nitride in 2 of 10 that did, and only from 450 °C. Of 28 that gave an oxide, another nitride or nothing, it wrongly grew the conductor in 11 (4 with that crowding), and nothing in 14. With O₂ or O₃ as the only co-reactant, all 12 processes of Co, Cu, Ni and W really gave oxides, but it gave the metal in 7. It was off by a mean 122 K (23% of the absolute temperature; +89 K with its sign) in 11 lowest reported temperatures of growth, most of all on the nitrides, against 79 K for guessing their median. In 11 temperatures of decomposition, many only bounds and none on Cu or Ni, it was off by 264 K (51%; +264 K), or 135 K (26%; +84 K) with graphite, against 66 K. Those figures count as 650 °C the 2 that didn't grow below that, and the 7 that didn't decompose (1 with graphite)."], "members": [{"member": "Nb(CH3)3Cl2", "note": "None up to 923 K in RPBE. With shared crowding, none. The cycles already deposit from 448 K in rev-vdW-DF2 (solid SiC) and 448 K in optB88-vdW (solid SiC), and only the favouring of that solid keeps this from counting. How much of it would form wasn't calculated. At 300 °C rev-vdW-DF2 favours solid C after Nb(CH3)3Cl2, by 0.82 eV an atom. The model keeps such atoms on top, for another dose to remove, so a real film may be less pure, or that solid. Any metal from the precursor by itself grows at this compound face's rates, though it would soon cover the face, so such growth may be false. The precursor's carbon has no sink in the model's main runs, so any that stays shuts the face, and limits the growth by assumption. A lack of deposition by the precursor alone, or a window's upper end, is therefore no sign that it's stable. In the other limit, if its carbon can also become graphite with no barrier, which may be too easy, the precursor alone first goes on depositing at 300 °C in rev-vdW-DF2. Near or below the simulated amounts of Si*, DFT's layers rebuild the face or react, so their saturation is unsure, and a real face may go on reacting.", "rev-vdW-DF2": 523.0, "r²SCAN+rVV10": 523.0, "optB88-vdW": 573.0}, {"member": "Nb(CH3O)5", "note": "None up to 923 K in rev-vdW-DF2, r²SCAN+rVV10, optB88-vdW and RPBE. With shared crowding, 873 K. The precursor's carbon has no sink in the model's main runs, so any that stays shuts the face, and limits the growth by assumption. A lack of deposition by the precursor alone, or a window's upper end, is therefore no sign that it's stable. In the other limit, if its carbon can also become graphite with no barrier, which may be too easy, the precursor alone still stops up to 650 °C in rev-vdW-DF2. Other residues, or fragments that don't reach bare C, can still shut the face, so that is no sign of stability either. Near or below the simulated amounts of O* and Si*, DFT's layers rebuild the face or react, so their saturation is unsure, and a real face may go on reacting."}, {"member": "Nb(N(CH3)2)5", "note": "None up to 923 K in rev-vdW-DF2, r²SCAN+rVV10, optB88-vdW and RPBE. The cycles already deposit from 648 K in rev-vdW-DF2 (solid Si3N4), 648 K in r²SCAN+rVV10 (solid Si3N4) and 648 K in optB88-vdW (solid Si3N4), and only the favouring of that solid keeps this from counting. How much of it would form wasn't calculated. Any metal from the precursor by itself grows at this compound face's rates, though it would soon cover the face, so such growth may be false. The precursor's carbon has no sink in the model's main runs, so any that stays shuts the face, and limits the growth by assumption. A lack of deposition by the precursor alone, or a window's upper end, is therefore no sign that it's stable. In the other limit, if its carbon can also become graphite with no barrier, which may be too easy, the precursor alone first goes on depositing at 475 °C in rev-vdW-DF2. Near or below the simulated amounts of NH*, N* and Si*, DFT's layers rebuild the face or react, so their saturation is unsure, and a real face may go on reacting."}, {"member": "NbBr5", "note": "None up to 923 K in rev-vdW-DF2, r²SCAN+rVV10, optB88-vdW and RPBE. That rate is an upper bound, and the pressure can be several powers of ten off, so any etching, onset or end of growth there is unsure. Near or below the simulated amounts of Br*, I* and Si*, DFT's layers rebuild the face or react, so their saturation is unsure, and a real face may go on reacting."}, {"member": "NbCl5", "note": "None up to 923 K in rev-vdW-DF2, r²SCAN+rVV10 and optB88-vdW. That rate is an upper bound, and the pressure can be several powers of ten off, so any etching, onset or end of growth there is unsure. In rev-vdW-DF2 at 200 to 400 °C a dose converts or removes nearly all of the main solid in the one layer within reach, so with a deeper reach it might go on. Near or below the simulated amounts of Cl*, I* and Si*, DFT's layers rebuild the face or react, so their saturation is unsure, and a real face may go on reacting.", "RPBE": 698.0}, {"member": "NbCp(CO)4", "note": "None up to 923 K in rev-vdW-DF2, r²SCAN+rVV10, optB88-vdW and RPBE. With shared crowding, 898 K. The precursor's carbon has no sink in the model's main runs, so any that stays shuts the face, and limits the growth by assumption. A lack of deposition by the precursor alone, or a window's upper end, is therefore no sign that it's stable. In the other limit, if its carbon can also become graphite with no barrier, which may be too easy, the precursor alone first goes on depositing at 650 °C in rev-vdW-DF2. Near or below the simulated amounts of Nb(Cp)* and Si*, DFT's layers rebuild the face or react, so their saturation is unsure, and a real face may go on reacting."}, {"member": "NbF5", "note": "None up to 923 K in RPBE. With shared crowding, none. Its outcome depends on steps whose tops weren't found. At 150 °C in optB88-vdW the cycles don't settle, but swing, and their mean is given. Such swings need the model's uniform layer, and may not be real. Near or below the simulated amounts of F*, I* and Si*, DFT's layers rebuild the face or react, so their saturation is unsure, and a real face may go on reacting.", "rev-vdW-DF2": 498.0, "r²SCAN+rVV10": 473.0, "optB88-vdW": 498.0}, {"member": "NbH3Cp2", "note": "None up to 923 K in rev-vdW-DF2, r²SCAN+rVV10, optB88-vdW and RPBE. With shared crowding, 898 K. The precursor's carbon has no sink in the model's main runs, so any that stays shuts the face, and limits the growth by assumption. A lack of deposition by the precursor alone, or a window's upper end, is therefore no sign that it's stable. In the other limit, if its carbon can also become graphite with no barrier, which may be too easy, the precursor alone first goes on depositing at 625 °C in rev-vdW-DF2. Near or below the simulated amounts of Nb(Cp)* and Si*, DFT's layers rebuild the face or react, so their saturation is unsure, and a real face may go on reacting."}, {"member": "NbI5", "note": "None up to 923 K in r²SCAN+rVV10 and RPBE. With shared crowding, none. That rate is an upper bound, and the pressure can be several powers of ten off, so any etching, onset or end of growth there is unsure. In rev-vdW-DF2 NbI5's dose is over 10,000 times its vapour pressure at 50 to 75 °C, so it would probably just condense there. The model doesn't let it, so any growth there may be false. In rev-vdW-DF2 at 150 to 400 °C a dose converts or removes nearly all of the main solid in the one layer within reach, so with a deeper reach it might go on. Near or below the simulated amounts of I* and Si*, DFT's layers rebuild the face or react, so their saturation is unsure, and a real face may go on reacting.", "rev-vdW-DF2": 373.0, "optB88-vdW": 373.0}], "agreement": {"margin": 25.0, "all methods but RPBE": {"on_each_member's_sign": {"agree": 3, "disagree": 0}, "on_each_pair's_order": {"agree": 2, "disagree": 0, "too_close_to_tell": 1}}, "all methods": {"on_each_member's_sign": {"agree": 3, "disagree": 0}, "on_each_pair's_order": {"agree": 2, "disagree": 0, "too_close_to_tell": 1}}, "optB88-vdW against rev-vdW-DF2": {"on_each_member's_sign": {"agree": 3, "disagree": 0}, "on_each_pair's_order": {"agree": 2, "disagree": 0, "too_close_to_tell": 1}, "mean_difference": 16.7, "mean_absolute_difference_as_percent_of_the_mean_size": 3.6, "mean_absolute_difference_in_changes_between_members_as_percent_of_their_mean_size": 33.3}, "r²SCAN+rVV10 against rev-vdW-DF2": {"on_each_member's_sign": {"agree": 2, "disagree": 0}, "on_each_pair's_order": {"agree": 0, "disagree": 0, "too_close_to_tell": 1}, "mean_difference": -12.5, "mean_absolute_difference_as_percent_of_the_mean_size": 2.4, "mean_absolute_difference_in_changes_between_members_as_percent_of_their_mean_size": null}}}, {"quantity": "the lowest temperature at which the precursor by itself goes on depositing its metal, or a carbide, nitride, oxide or phosphide of it, in K", "methods_and_checks": ["Our own mean-field simulations of thermal ALD on one face of the film, every 25 °C from 50 to 650 °C, with rate constants from plane-wave DFT: rev-vdW-DF2's structures and vibrations, and each functional's single points. The model has only the film's own surface and buries free carbon only where a quantity says so, so it can miss the decomposition that ends a real window. It assumes that by-products never return, so that an uphill cycle can run, that a dose of Si or B limits itself, and that just one layer of a compound film can react in a cycle, and mixes freely. It also assumes that H and a co-reactant's own species don't crowd the precursor's, though in DFT's layers they do. Many windows rest on that, so a note gives rev-vdW-DF2's value with shared crowding where it differs. Each cycle has its own list of steps, whose choice can change a carbon-bearing precursor's growth hundreds of times, and decide whether there is any. A full layer can jam, since a step's products need their whole size in it, which can give a false lack of growth. Growth can be very sensitive to those sizes: making one residue 7% smaller cut one cycle's a hundredfold, and giving fragments that differ only in H their own sizes, in place of one, moved some onsets by over 200 K, in several functionals alike. Growth counts as the film's where it's near its composition, the precursor doesn't go on depositing with its residues, and no one foreign solid stays favoured, with over one atom a nm² of its foreign elements on the face, through all the doses (in unlimited growth, the precursor's) of the last cycle, or of most of the last ones where they swing. One usually is after some dose, so a real film may be impure. Growth doesn't count as self-limited where a longer dose of the precursor, or of a co-reactant with Al or Zn, was found to raise the deposit steeply, to several layers. All four functionals put every checked deposition from a halide, a carbonyl or RuO4 too far uphill, by about half of its enthalpy's mean size, so a lack of growth, or etching, may be false even where they agree. This model missed our pass mark against published processes (70% of each outcome right, and temperatures within 50 K, better than guessing their median and 75% in order). So did an earlier version, whose cases guided its changes. It ran at its own doses, on flat faces, and is fitted to no case, but wasn't built blind to any. Growth counted, self-limited or not, at any temperature that the paper tried, unless one foreign solid stayed favoured. The figures are rev-vdW-DF2's. Its new cases are too few for a pass. Of 6 processes that grew the metal, it grew it in 3, but all of those are just old cases with one more dose. In 6 that grew an oxide or a nitride, it grew no metal, but nothing else either. For 7 precursors, its temperatures of decomposition were a mean 219 K from the published ones (42% of the absolute temperature; +162 K with its sign), or 120 K (23%; +40 K) if their carbon can become graphite, against 85 K for guessing their median. Many of the published ones are only upper bounds, and one is disputed. On the old cases, which are no test of the changes, it grew the metal in 19 of the 24 that did (RPBE in 4, and rev-vdW-DF2 in 2 if every adsorbate crowds every other), and wrongly in 3 of the 11 that didn't. It was off by 78 K (16%; +58 K) in 18 lowest reported temperatures of growth, against 47 K for guessing, and by 267 K (50%; +255 K) in 8 of decomposition, or 126 K (24%; +37 K) with graphite, against 86 K. Temperatures outside 50 to 650 °C count as those ends, and without graphite 9 of the 15 precursors didn't decompose below 650 °C. Most of the processes that grew the metal burn the ligands of Ru, Rh or Ir, and none confirms the model's growth from a chloride, or of a silicide or an aluminide. The model also missed our pass mark on published processes for Co, Cu, Ni, Pt, W and four nitrides, with no silicide or aluminide among them. They were listed beforehand, but the model was then changed after runs on closely related cycles, and a few weren't calculated. In rev-vdW-DF2 it grew the metal in 13 of 15 that did (7 if every adsorbate crowds every other, and 4 in RPBE), though two of those were only a Cu precursor's own decomposition. The count stayed at 13 until more of nitrogen's steps were added, which made it 14, but that came after these results had been seen, so the gain is no test. It grew the metal in just 2 of 12 more that had been set aside as poorer tests. It grew a conducting nitride in 2 of 10 that did, and only from 450 °C. Of 28 that gave an oxide, another nitride or nothing, it wrongly grew the conductor in 11 (4 with that crowding), and nothing in 14. With O₂ or O₃ as the only co-reactant, all 12 processes of Co, Cu, Ni and W really gave oxides, but it gave the metal in 7. It was off by a mean 122 K (23% of the absolute temperature; +89 K with its sign) in 11 lowest reported temperatures of growth, most of all on the nitrides, against 79 K for guessing their median. In 11 temperatures of decomposition, many only bounds and none on Cu or Ni, it was off by 264 K (51%; +264 K), or 135 K (26%; +84 K) with graphite, against 66 K. Those figures count as 650 °C the 2 that didn't grow below that, and the 7 that didn't decompose (1 with graphite)."], "members": [{"member": "Nb(CH3)3Cl2", "note": "No temperature can be given in RPBE. With shared crowding, 573 K. Any metal from the precursor by itself grows at this compound face's rates, though it would soon cover the face, so such growth may be false. The precursor's carbon has no sink in the model's main runs, so any that stays shuts the face, and limits the growth by assumption. A lack of deposition by the precursor alone, or a window's upper end, is therefore no sign that it's stable. In the other limit, if its carbon can also become graphite with no barrier, which may be too easy, the precursor alone first goes on depositing at 300 °C in rev-vdW-DF2.", "rev-vdW-DF2": 598.0, "r²SCAN+rVV10": 673.0, "optB88-vdW": 623.0}, {"member": "Nb(CH3O)5", "note": "No temperature can be given in rev-vdW-DF2, r²SCAN+rVV10, optB88-vdW and RPBE. The precursor's carbon has no sink in the model's main runs, so any that stays shuts the face, and limits the growth by assumption. A lack of deposition by the precursor alone, or a window's upper end, is therefore no sign that it's stable. In the other limit, if its carbon can also become graphite with no barrier, which may be too easy, the precursor alone still stops up to 650 °C in rev-vdW-DF2. Other residues, or fragments that don't reach bare C, can still shut the face, so that is no sign of stability either. Near or below the simulated amounts of O*, DFT's layers rebuild the face or react, so their saturation is unsure, and a real face may go on reacting."}, {"member": "Nb(N(CH3)2)5", "note": "No temperature can be given in RPBE. With shared crowding, 723 K. Any metal from the precursor by itself grows at this compound face's rates, though it would soon cover the face, so such growth may be false. The precursor's carbon has no sink in the model's main runs, so any that stays shuts the face, and limits the growth by assumption. A lack of deposition by the precursor alone, or a window's upper end, is therefore no sign that it's stable. In the other limit, if its carbon can also become graphite with no barrier, which may be too easy, the precursor alone first goes on depositing at 475 °C in rev-vdW-DF2. Near or below the simulated amounts of NH* and N*, DFT's layers rebuild the face or react, so their saturation is unsure, and a real face may go on reacting.", "rev-vdW-DF2": 748.0, "r²SCAN+rVV10": 698.0, "optB88-vdW": 673.0}, {"member": "NbBr5", "note": "None up to 923 K in rev-vdW-DF2, r²SCAN+rVV10, optB88-vdW and RPBE. That rate is an upper bound, and the pressure can be several powers of ten off, so any etching, onset or end of growth there is unsure. Near or below the simulated amounts of Br*, DFT's layers rebuild the face or react, so their saturation is unsure, and a real face may go on reacting."}, {"member": "NbCl5", "note": "None up to 923 K in rev-vdW-DF2, r²SCAN+rVV10, optB88-vdW and RPBE. That rate is an upper bound, and the pressure can be several powers of ten off, so any etching, onset or end of growth there is unsure. Near or below the simulated amounts of Cl*, DFT's layers rebuild the face or react, so their saturation is unsure, and a real face may go on reacting."}, {"member": "NbCp(CO)4", "note": "No temperature can be given in rev-vdW-DF2, r²SCAN+rVV10, optB88-vdW and RPBE. The precursor's carbon has no sink in the model's main runs, so any that stays shuts the face, and limits the growth by assumption. A lack of deposition by the precursor alone, or a window's upper end, is therefore no sign that it's stable. In the other limit, if its carbon can also become graphite with no barrier, which may be too easy, the precursor alone first goes on depositing at 650 °C in rev-vdW-DF2. Near or below the simulated amounts of Nb(Cp)*, DFT's layers rebuild the face or react, so their saturation is unsure, and a real face may go on reacting."}, {"member": "NbF5", "note": "None up to 923 K in rev-vdW-DF2, r²SCAN+rVV10, optB88-vdW and RPBE. Its outcome depends on steps whose tops weren't found. Near or below the simulated amounts of F*, DFT's layers rebuild the face or react, so their saturation is unsure, and a real face may go on reacting."}, {"member": "NbH3Cp2", "note": "No temperature can be given in rev-vdW-DF2, r²SCAN+rVV10, optB88-vdW and RPBE. The precursor's carbon has no sink in the model's main runs, so any that stays shuts the face, and limits the growth by assumption. A lack of deposition by the precursor alone, or a window's upper end, is therefore no sign that it's stable. In the other limit, if its carbon can also become graphite with no barrier, which may be too easy, the precursor alone first goes on depositing at 625 °C in rev-vdW-DF2. Near or below the simulated amounts of Nb(Cp)*, DFT's layers rebuild the face or react, so their saturation is unsure, and a real face may go on reacting."}, {"member": "NbI5", "note": "None up to 923 K in rev-vdW-DF2, r²SCAN+rVV10, optB88-vdW and RPBE. That rate is an upper bound, and the pressure can be several powers of ten off, so any etching, onset or end of growth there is unsure. In rev-vdW-DF2 NbI5's dose is over 10,000 times its vapour pressure at 50 to 75 °C, so it would probably just condense there. The model doesn't let it, so any growth there may be false. Near or below the simulated amounts of I*, DFT's layers rebuild the face or react, so their saturation is unsure, and a real face may go on reacting."}], "agreement": {"margin": 25.0, "all methods": {"on_each_member's_sign": {"agree": 2, "disagree": 0}, "on_each_pair's_order": {"agree": 0, "disagree": 0, "too_close_to_tell": 1}}, "r²SCAN+rVV10 against rev-vdW-DF2": {"on_each_member's_sign": {"agree": 2, "disagree": 0}, "on_each_pair's_order": {"agree": 0, "disagree": 0, "too_close_to_tell": 1}, "mean_difference": 12.5, "mean_absolute_difference_as_percent_of_the_mean_size": 9.3, "mean_absolute_difference_in_changes_between_members_as_percent_of_their_mean_size": 83.3}, "optB88-vdW against rev-vdW-DF2": {"on_each_member's_sign": {"agree": 2, "disagree": 0}, "on_each_pair's_order": {"agree": 1, "disagree": 0}, "mean_difference": -25.0, "mean_absolute_difference_as_percent_of_the_mean_size": 7.4, "mean_absolute_difference_in_changes_between_members_as_percent_of_their_mean_size": 66.7}}}, {"quantity": "the lowest temperature at which one dose of the precursor by itself leaves a C atom a nm² in broken ligands, in K", "methods_and_checks": ["Our own mean-field simulations of thermal ALD on one face of the film, every 25 °C from 50 to 650 °C, with rate constants from plane-wave DFT: rev-vdW-DF2's structures and vibrations, and each functional's single points. The model has only the film's own surface and buries free carbon only where a quantity says so, so it can miss the decomposition that ends a real window. It assumes that by-products never return, so that an uphill cycle can run, that a dose of Si or B limits itself, and that just one layer of a compound film can react in a cycle, and mixes freely. It also assumes that H and a co-reactant's own species don't crowd the precursor's, though in DFT's layers they do. Many windows rest on that, so a note gives rev-vdW-DF2's value with shared crowding where it differs. Each cycle has its own list of steps, whose choice can change a carbon-bearing precursor's growth hundreds of times, and decide whether there is any. A full layer can jam, since a step's products need their whole size in it, which can give a false lack of growth. Growth can be very sensitive to those sizes: making one residue 7% smaller cut one cycle's a hundredfold, and giving fragments that differ only in H their own sizes, in place of one, moved some onsets by over 200 K, in several functionals alike. Growth counts as the film's where it's near its composition, the precursor doesn't go on depositing with its residues, and no one foreign solid stays favoured, with over one atom a nm² of its foreign elements on the face, through all the doses (in unlimited growth, the precursor's) of the last cycle, or of most of the last ones where they swing. One usually is after some dose, so a real film may be impure. Growth doesn't count as self-limited where a longer dose of the precursor, or of a co-reactant with Al or Zn, was found to raise the deposit steeply, to several layers. All four functionals put every checked deposition from a halide, a carbonyl or RuO4 too far uphill, by about half of its enthalpy's mean size, so a lack of growth, or etching, may be false even where they agree. This model missed our pass mark against published processes (70% of each outcome right, and temperatures within 50 K, better than guessing their median and 75% in order). So did an earlier version, whose cases guided its changes. It ran at its own doses, on flat faces, and is fitted to no case, but wasn't built blind to any. Growth counted, self-limited or not, at any temperature that the paper tried, unless one foreign solid stayed favoured. The figures are rev-vdW-DF2's. Its new cases are too few for a pass. Of 6 processes that grew the metal, it grew it in 3, but all of those are just old cases with one more dose. In 6 that grew an oxide or a nitride, it grew no metal, but nothing else either. For 7 precursors, its temperatures of decomposition were a mean 219 K from the published ones (42% of the absolute temperature; +162 K with its sign), or 120 K (23%; +40 K) if their carbon can become graphite, against 85 K for guessing their median. Many of the published ones are only upper bounds, and one is disputed. On the old cases, which are no test of the changes, it grew the metal in 19 of the 24 that did (RPBE in 4, and rev-vdW-DF2 in 2 if every adsorbate crowds every other), and wrongly in 3 of the 11 that didn't. It was off by 78 K (16%; +58 K) in 18 lowest reported temperatures of growth, against 47 K for guessing, and by 267 K (50%; +255 K) in 8 of decomposition, or 126 K (24%; +37 K) with graphite, against 86 K. Temperatures outside 50 to 650 °C count as those ends, and without graphite 9 of the 15 precursors didn't decompose below 650 °C. Most of the processes that grew the metal burn the ligands of Ru, Rh or Ir, and none confirms the model's growth from a chloride, or of a silicide or an aluminide. The model also missed our pass mark on published processes for Co, Cu, Ni, Pt, W and four nitrides, with no silicide or aluminide among them. They were listed beforehand, but the model was then changed after runs on closely related cycles, and a few weren't calculated. In rev-vdW-DF2 it grew the metal in 13 of 15 that did (7 if every adsorbate crowds every other, and 4 in RPBE), though two of those were only a Cu precursor's own decomposition. The count stayed at 13 until more of nitrogen's steps were added, which made it 14, but that came after these results had been seen, so the gain is no test. It grew the metal in just 2 of 12 more that had been set aside as poorer tests. It grew a conducting nitride in 2 of 10 that did, and only from 450 °C. Of 28 that gave an oxide, another nitride or nothing, it wrongly grew the conductor in 11 (4 with that crowding), and nothing in 14. With O₂ or O₃ as the only co-reactant, all 12 processes of Co, Cu, Ni and W really gave oxides, but it gave the metal in 7. It was off by a mean 122 K (23% of the absolute temperature; +89 K with its sign) in 11 lowest reported temperatures of growth, most of all on the nitrides, against 79 K for guessing their median. In 11 temperatures of decomposition, many only bounds and none on Cu or Ni, it was off by 264 K (51%; +264 K), or 135 K (26%; +84 K) with graphite, against 66 K. Those figures count as 650 °C the 2 that didn't grow below that, and the 7 that didn't decompose (1 with graphite)."], "members": [{"member": "Nb(CH3)3Cl2", "note": "None up to 923 K in RPBE. Perhaps lower in rev-vdW-DF2, r²SCAN+rVV10 and optB88-vdW. With shared crowding, 398 K. Any metal from the precursor by itself grows at this compound face's rates, though it would soon cover the face, so such growth may be false. The precursor's carbon has no sink in the model's main runs, so any that stays shuts the face, and limits the growth by assumption. A lack of deposition by the precursor alone, or a window's upper end, is therefore no sign that it's stable. In the other limit, if its carbon can also become graphite with no barrier, which may be too easy, the precursor alone first goes on depositing at 300 °C in rev-vdW-DF2.", "rev-vdW-DF2": 323.0, "r²SCAN+rVV10": 323.0, "optB88-vdW": 323.0}, {"member": "Nb(CH3O)5", "note": "None up to 923 K in RPBE. With shared crowding, 473 K. The precursor's carbon has no sink in the model's main runs, so any that stays shuts the face, and limits the growth by assumption. A lack of deposition by the precursor alone, or a window's upper end, is therefore no sign that it's stable. In the other limit, if its carbon can also become graphite with no barrier, which may be too easy, the precursor alone still stops up to 650 °C in rev-vdW-DF2. Other residues, or fragments that don't reach bare C, can still shut the face, so that is no sign of stability either. Near or below the simulated amounts of O*, DFT's layers rebuild the face or react, so their saturation is unsure, and a real face may go on reacting.", "rev-vdW-DF2": 348.0, "r²SCAN+rVV10": 423.0, "optB88-vdW": 348.0}, {"member": "Nb(N(CH3)2)5", "note": "None up to 923 K in RPBE. Perhaps lower in rev-vdW-DF2, r²SCAN+rVV10 and optB88-vdW. Any metal from the precursor by itself grows at this compound face's rates, though it would soon cover the face, so such growth may be false. The precursor's carbon has no sink in the model's main runs, so any that stays shuts the face, and limits the growth by assumption. A lack of deposition by the precursor alone, or a window's upper end, is therefore no sign that it's stable. In the other limit, if its carbon can also become graphite with no barrier, which may be too easy, the precursor alone first goes on depositing at 475 °C in rev-vdW-DF2. Near or below the simulated amounts of NH* and N*, DFT's layers rebuild the face or react, so their saturation is unsure, and a real face may go on reacting.", "rev-vdW-DF2": 323.0, "r²SCAN+rVV10": 323.0, "optB88-vdW": 323.0}, {"member": "NbCp(CO)4", "note": "None up to 923 K in RPBE. With shared crowding, 573 K. The precursor's carbon has no sink in the model's main runs, so any that stays shuts the face, and limits the growth by assumption. A lack of deposition by the precursor alone, or a window's upper end, is therefore no sign that it's stable. In the other limit, if its carbon can also become graphite with no barrier, which may be too easy, the precursor alone first goes on depositing at 650 °C in rev-vdW-DF2. Near or below the simulated amounts of Nb(Cp)*, DFT's layers rebuild the face or react, so their saturation is unsure, and a real face may go on reacting.", "rev-vdW-DF2": 498.0, "r²SCAN+rVV10": 548.0, "optB88-vdW": 548.0}, {"member": "NbH3Cp2", "note": "None up to 923 K in RPBE. Perhaps lower in rev-vdW-DF2, r²SCAN+rVV10 and optB88-vdW. With shared crowding, 473 K. The precursor's carbon has no sink in the model's main runs, so any that stays shuts the face, and limits the growth by assumption. A lack of deposition by the precursor alone, or a window's upper end, is therefore no sign that it's stable. In the other limit, if its carbon can also become graphite with no barrier, which may be too easy, the precursor alone first goes on depositing at 625 °C in rev-vdW-DF2. Near or below the simulated amounts of Nb(Cp)*, DFT's layers rebuild the face or react, so their saturation is unsure, and a real face may go on reacting.", "rev-vdW-DF2": 323.0, "r²SCAN+rVV10": 323.0, "optB88-vdW": 323.0}], "agreement": {"margin": 25.0, "all methods": {"on_each_member's_sign": {"agree": 5, "disagree": 0}, "on_each_pair's_order": {"agree": 4, "disagree": 0, "too_close_to_tell": 6}}, "r²SCAN+rVV10 against rev-vdW-DF2": {"on_each_member's_sign": {"agree": 5, "disagree": 0}, "on_each_pair's_order": {"agree": 4, "disagree": 0, "too_close_to_tell": 6}, "mean_difference": 25.0, "mean_absolute_difference_as_percent_of_the_mean_size": 6.9, "mean_absolute_difference_in_changes_between_members_as_percent_of_their_mean_size": 53.3}, "optB88-vdW against rev-vdW-DF2": {"on_each_member's_sign": {"agree": 5, "disagree": 0}, "on_each_pair's_order": {"agree": 4, "disagree": 0, "too_close_to_tell": 6}, "mean_difference": 10.0, "mean_absolute_difference_as_percent_of_the_mean_size": 2.8, "mean_absolute_difference_in_changes_between_members_as_percent_of_their_mean_size": 26.7}}}, {"quantity": "the lowest temperature at which the precursor by itself goes on depositing if its carbon can also become graphite with no barrier, in K", "methods_and_checks": ["Our own mean-field simulations of thermal ALD on one face of the film, every 25 °C from 50 to 650 °C, with rate constants from plane-wave DFT: rev-vdW-DF2's structures and vibrations, and each functional's single points. The model has only the film's own surface and buries free carbon only where a quantity says so, so it can miss the decomposition that ends a real window. It assumes that by-products never return, so that an uphill cycle can run, that a dose of Si or B limits itself, and that just one layer of a compound film can react in a cycle, and mixes freely. It also assumes that H and a co-reactant's own species don't crowd the precursor's, though in DFT's layers they do. Many windows rest on that, so a note gives rev-vdW-DF2's value with shared crowding where it differs. Each cycle has its own list of steps, whose choice can change a carbon-bearing precursor's growth hundreds of times, and decide whether there is any. A full layer can jam, since a step's products need their whole size in it, which can give a false lack of growth. Growth can be very sensitive to those sizes: making one residue 7% smaller cut one cycle's a hundredfold, and giving fragments that differ only in H their own sizes, in place of one, moved some onsets by over 200 K, in several functionals alike. Growth counts as the film's where it's near its composition, the precursor doesn't go on depositing with its residues, and no one foreign solid stays favoured, with over one atom a nm² of its foreign elements on the face, through all the doses (in unlimited growth, the precursor's) of the last cycle, or of most of the last ones where they swing. One usually is after some dose, so a real film may be impure. Growth doesn't count as self-limited where a longer dose of the precursor, or of a co-reactant with Al or Zn, was found to raise the deposit steeply, to several layers. All four functionals put every checked deposition from a halide, a carbonyl or RuO4 too far uphill, by about half of its enthalpy's mean size, so a lack of growth, or etching, may be false even where they agree. This model missed our pass mark against published processes (70% of each outcome right, and temperatures within 50 K, better than guessing their median and 75% in order). So did an earlier version, whose cases guided its changes. It ran at its own doses, on flat faces, and is fitted to no case, but wasn't built blind to any. Growth counted, self-limited or not, at any temperature that the paper tried, unless one foreign solid stayed favoured. The figures are rev-vdW-DF2's. Its new cases are too few for a pass. Of 6 processes that grew the metal, it grew it in 3, but all of those are just old cases with one more dose. In 6 that grew an oxide or a nitride, it grew no metal, but nothing else either. For 7 precursors, its temperatures of decomposition were a mean 219 K from the published ones (42% of the absolute temperature; +162 K with its sign), or 120 K (23%; +40 K) if their carbon can become graphite, against 85 K for guessing their median. Many of the published ones are only upper bounds, and one is disputed. On the old cases, which are no test of the changes, it grew the metal in 19 of the 24 that did (RPBE in 4, and rev-vdW-DF2 in 2 if every adsorbate crowds every other), and wrongly in 3 of the 11 that didn't. It was off by 78 K (16%; +58 K) in 18 lowest reported temperatures of growth, against 47 K for guessing, and by 267 K (50%; +255 K) in 8 of decomposition, or 126 K (24%; +37 K) with graphite, against 86 K. Temperatures outside 50 to 650 °C count as those ends, and without graphite 9 of the 15 precursors didn't decompose below 650 °C. Most of the processes that grew the metal burn the ligands of Ru, Rh or Ir, and none confirms the model's growth from a chloride, or of a silicide or an aluminide. The model also missed our pass mark on published processes for Co, Cu, Ni, Pt, W and four nitrides, with no silicide or aluminide among them. They were listed beforehand, but the model was then changed after runs on closely related cycles, and a few weren't calculated. In rev-vdW-DF2 it grew the metal in 13 of 15 that did (7 if every adsorbate crowds every other, and 4 in RPBE), though two of those were only a Cu precursor's own decomposition. The count stayed at 13 until more of nitrogen's steps were added, which made it 14, but that came after these results had been seen, so the gain is no test. It grew the metal in just 2 of 12 more that had been set aside as poorer tests. It grew a conducting nitride in 2 of 10 that did, and only from 450 °C. Of 28 that gave an oxide, another nitride or nothing, it wrongly grew the conductor in 11 (4 with that crowding), and nothing in 14. With O₂ or O₃ as the only co-reactant, all 12 processes of Co, Cu, Ni and W really gave oxides, but it gave the metal in 7. It was off by a mean 122 K (23% of the absolute temperature; +89 K with its sign) in 11 lowest reported temperatures of growth, most of all on the nitrides, against 79 K for guessing their median. In 11 temperatures of decomposition, many only bounds and none on Cu or Ni, it was off by 264 K (51%; +264 K), or 135 K (26%; +84 K) with graphite, against 66 K. Those figures count as 650 °C the 2 that didn't grow below that, and the 7 that didn't decompose (1 with graphite)."], "members": [{"member": "Nb(CH3)3Cl2", "note": "No temperature can be given in RPBE. Any metal from the precursor by itself grows at this compound face's rates, though it would soon cover the face, so such growth may be false. The precursor's carbon has no sink in the model's main runs, so any that stays shuts the face, and limits the growth by assumption. A lack of deposition by the precursor alone, or a window's upper end, is therefore no sign that it's stable. In the other limit, if its carbon can also become graphite with no barrier, which may be too easy, the precursor alone first goes on depositing at 300 °C in rev-vdW-DF2.", "rev-vdW-DF2": 573.0, "r²SCAN+rVV10": 648.0, "optB88-vdW": 598.0}, {"member": "Nb(CH3O)5", "note": "No temperature can be given in rev-vdW-DF2, r²SCAN+rVV10, optB88-vdW and RPBE. The precursor's carbon has no sink in the model's main runs, so any that stays shuts the face, and limits the growth by assumption. A lack of deposition by the precursor alone, or a window's upper end, is therefore no sign that it's stable. In the other limit, if its carbon can also become graphite with no barrier, which may be too easy, the precursor alone still stops up to 650 °C in rev-vdW-DF2. Other residues, or fragments that don't reach bare C, can still shut the face, so that is no sign of stability either. Near or below the simulated amounts of O*, DFT's layers rebuild the face or react, so their saturation is unsure, and a real face may go on reacting."}, {"member": "Nb(N(CH3)2)5", "note": "No temperature can be given in RPBE. Any metal from the precursor by itself grows at this compound face's rates, though it would soon cover the face, so such growth may be false. The precursor's carbon has no sink in the model's main runs, so any that stays shuts the face, and limits the growth by assumption. A lack of deposition by the precursor alone, or a window's upper end, is therefore no sign that it's stable. In the other limit, if its carbon can also become graphite with no barrier, which may be too easy, the precursor alone first goes on depositing at 475 °C in rev-vdW-DF2. Near or below the simulated amounts of NH* and N*, DFT's layers rebuild the face or react, so their saturation is unsure, and a real face may go on reacting.", "rev-vdW-DF2": 748.0, "r²SCAN+rVV10": 673.0, "optB88-vdW": 673.0}, {"member": "NbCp(CO)4", "note": "No temperature can be given in r²SCAN+rVV10 and RPBE. The precursor's carbon has no sink in the model's main runs, so any that stays shuts the face, and limits the growth by assumption. A lack of deposition by the precursor alone, or a window's upper end, is therefore no sign that it's stable. In the other limit, if its carbon can also become graphite with no barrier, which may be too easy, the precursor alone first goes on depositing at 650 °C in rev-vdW-DF2. Near or below the simulated amounts of Nb(Cp)*, DFT's layers rebuild the face or react, so their saturation is unsure, and a real face may go on reacting.", "rev-vdW-DF2": 923.0, "optB88-vdW": 898.0}, {"member": "NbH3Cp2", "note": "No temperature can be given in r²SCAN+rVV10 and RPBE. The precursor's carbon has no sink in the model's main runs, so any that stays shuts the face, and limits the growth by assumption. A lack of deposition by the precursor alone, or a window's upper end, is therefore no sign that it's stable. In the other limit, if its carbon can also become graphite with no barrier, which may be too easy, the precursor alone first goes on depositing at 625 °C in rev-vdW-DF2. Near or below the simulated amounts of Nb(Cp)*, DFT's layers rebuild the face or react, so their saturation is unsure, and a real face may go on reacting.", "rev-vdW-DF2": 898.0, "optB88-vdW": 898.0}], "agreement": {"margin": 25.0, "all methods": {"on_each_member's_sign": {"agree": 4, "disagree": 0}, "on_each_pair's_order": {"agree": 4, "disagree": 0, "too_close_to_tell": 2}}, "optB88-vdW against rev-vdW-DF2": {"on_each_member's_sign": {"agree": 4, "disagree": 0}, "on_each_pair's_order": {"agree": 5, "disagree": 0, "too_close_to_tell": 1}, "mean_difference": -18.8, "mean_absolute_difference_as_percent_of_the_mean_size": 4.0, "mean_absolute_difference_in_changes_between_members_as_percent_of_their_mean_size": 27.1}, "r²SCAN+rVV10 against rev-vdW-DF2": {"on_each_member's_sign": {"agree": 2, "disagree": 0}, "on_each_pair's_order": {"agree": 0, "disagree": 0, "too_close_to_tell": 1}, "mean_difference": 0.0, "mean_absolute_difference_as_percent_of_the_mean_size": 11.4, "mean_absolute_difference_in_changes_between_members_as_percent_of_their_mean_size": 85.7}}}, {"quantity": "the width of the film's window of self-limited growth up to 400 °C, in K (25 for each temperature in it)", "methods_and_checks": ["Our own mean-field simulations of thermal ALD on one face of the film, every 25 °C from 50 to 650 °C, with rate constants from plane-wave DFT: rev-vdW-DF2's structures and vibrations, and each functional's single points. The model has only the film's own surface and buries free carbon only where a quantity says so, so it can miss the decomposition that ends a real window. It assumes that by-products never return, so that an uphill cycle can run, that a dose of Si or B limits itself, and that just one layer of a compound film can react in a cycle, and mixes freely. It also assumes that H and a co-reactant's own species don't crowd the precursor's, though in DFT's layers they do. Many windows rest on that, so a note gives rev-vdW-DF2's value with shared crowding where it differs. Each cycle has its own list of steps, whose choice can change a carbon-bearing precursor's growth hundreds of times, and decide whether there is any. A full layer can jam, since a step's products need their whole size in it, which can give a false lack of growth. Growth can be very sensitive to those sizes: making one residue 7% smaller cut one cycle's a hundredfold, and giving fragments that differ only in H their own sizes, in place of one, moved some onsets by over 200 K, in several functionals alike. Growth counts as the film's where it's near its composition, the precursor doesn't go on depositing with its residues, and no one foreign solid stays favoured, with over one atom a nm² of its foreign elements on the face, through all the doses (in unlimited growth, the precursor's) of the last cycle, or of most of the last ones where they swing. One usually is after some dose, so a real film may be impure. Growth doesn't count as self-limited where a longer dose of the precursor, or of a co-reactant with Al or Zn, was found to raise the deposit steeply, to several layers. All four functionals put every checked deposition from a halide, a carbonyl or RuO4 too far uphill, by about half of its enthalpy's mean size, so a lack of growth, or etching, may be false even where they agree. This model missed our pass mark against published processes (70% of each outcome right, and temperatures within 50 K, better than guessing their median and 75% in order). So did an earlier version, whose cases guided its changes. It ran at its own doses, on flat faces, and is fitted to no case, but wasn't built blind to any. Growth counted, self-limited or not, at any temperature that the paper tried, unless one foreign solid stayed favoured. The figures are rev-vdW-DF2's. Its new cases are too few for a pass. Of 6 processes that grew the metal, it grew it in 3, but all of those are just old cases with one more dose. In 6 that grew an oxide or a nitride, it grew no metal, but nothing else either. For 7 precursors, its temperatures of decomposition were a mean 219 K from the published ones (42% of the absolute temperature; +162 K with its sign), or 120 K (23%; +40 K) if their carbon can become graphite, against 85 K for guessing their median. Many of the published ones are only upper bounds, and one is disputed. On the old cases, which are no test of the changes, it grew the metal in 19 of the 24 that did (RPBE in 4, and rev-vdW-DF2 in 2 if every adsorbate crowds every other), and wrongly in 3 of the 11 that didn't. It was off by 78 K (16%; +58 K) in 18 lowest reported temperatures of growth, against 47 K for guessing, and by 267 K (50%; +255 K) in 8 of decomposition, or 126 K (24%; +37 K) with graphite, against 86 K. Temperatures outside 50 to 650 °C count as those ends, and without graphite 9 of the 15 precursors didn't decompose below 650 °C. Most of the processes that grew the metal burn the ligands of Ru, Rh or Ir, and none confirms the model's growth from a chloride, or of a silicide or an aluminide. The model also missed our pass mark on published processes for Co, Cu, Ni, Pt, W and four nitrides, with no silicide or aluminide among them. They were listed beforehand, but the model was then changed after runs on closely related cycles, and a few weren't calculated. In rev-vdW-DF2 it grew the metal in 13 of 15 that did (7 if every adsorbate crowds every other, and 4 in RPBE), though two of those were only a Cu precursor's own decomposition. The count stayed at 13 until more of nitrogen's steps were added, which made it 14, but that came after these results had been seen, so the gain is no test. It grew the metal in just 2 of 12 more that had been set aside as poorer tests. It grew a conducting nitride in 2 of 10 that did, and only from 450 °C. Of 28 that gave an oxide, another nitride or nothing, it wrongly grew the conductor in 11 (4 with that crowding), and nothing in 14. With O₂ or O₃ as the only co-reactant, all 12 processes of Co, Cu, Ni and W really gave oxides, but it gave the metal in 7. It was off by a mean 122 K (23% of the absolute temperature; +89 K with its sign) in 11 lowest reported temperatures of growth, most of all on the nitrides, against 79 K for guessing their median. In 11 temperatures of decomposition, many only bounds and none on Cu or Ni, it was off by 264 K (51%; +264 K), or 135 K (26%; +84 K) with graphite, against 66 K. Those figures count as 650 °C the 2 that didn't grow below that, and the 7 that didn't decompose (1 with graphite)."], "members": [{"member": "Nb(CH3)3Cl2", "note": "With shared crowding, 0 K. At 300 °C rev-vdW-DF2 favours solid C after Nb(CH3)3Cl2, by 0.82 eV an atom. The model keeps such atoms on top, for another dose to remove, so a real film may be less pure, or that solid. Any metal from the precursor by itself grows at this compound face's rates, though it would soon cover the face, so such growth may be false. The precursor's carbon has no sink in the model's main runs, so any that stays shuts the face, and limits the growth by assumption. A lack of deposition by the precursor alone, or a window's upper end, is therefore no sign that it's stable. In the other limit, if its carbon can also become graphite with no barrier, which may be too easy, the precursor alone first goes on depositing at 300 °C in rev-vdW-DF2. Near or below the simulated amounts of Si*, DFT's layers rebuild the face or react, so their saturation is unsure, and a real face may go on reacting.", "RPBE": 0.0}, {"member": "Nb(CH3O)5", "note": "The precursor's carbon has no sink in the model's main runs, so any that stays shuts the face, and limits the growth by assumption. A lack of deposition by the precursor alone, or a window's upper end, is therefore no sign that it's stable. In the other limit, if its carbon can also become graphite with no barrier, which may be too easy, the precursor alone still stops up to 650 °C in rev-vdW-DF2. Other residues, or fragments that don't reach bare C, can still shut the face, so that is no sign of stability either. Near or below the simulated amounts of O* and Si*, DFT's layers rebuild the face or react, so their saturation is unsure, and a real face may go on reacting.", "rev-vdW-DF2": 0.0, "r²SCAN+rVV10": 0.0, "optB88-vdW": 0.0, "RPBE": 0.0}, {"member": "Nb(N(CH3)2)5", "note": "Any metal from the precursor by itself grows at this compound face's rates, though it would soon cover the face, so such growth may be false. The precursor's carbon has no sink in the model's main runs, so any that stays shuts the face, and limits the growth by assumption. A lack of deposition by the precursor alone, or a window's upper end, is therefore no sign that it's stable. In the other limit, if its carbon can also become graphite with no barrier, which may be too easy, the precursor alone first goes on depositing at 475 °C in rev-vdW-DF2. Near or below the simulated amounts of NH*, N* and Si*, DFT's layers rebuild the face or react, so their saturation is unsure, and a real face may go on reacting.", "rev-vdW-DF2": 0.0, "r²SCAN+rVV10": 0.0, "optB88-vdW": 0.0, "RPBE": 0.0}, {"member": "NbBr5", "note": "That rate is an upper bound, and the pressure can be several powers of ten off, so any etching, onset or end of growth there is unsure. Near or below the simulated amounts of Br*, I* and Si*, DFT's layers rebuild the face or react, so their saturation is unsure, and a real face may go on reacting.", "rev-vdW-DF2": 0.0, "r²SCAN+rVV10": 0.0, "optB88-vdW": 0.0, "RPBE": 0.0}, {"member": "NbCl5", "note": "That rate is an upper bound, and the pressure can be several powers of ten off, so any etching, onset or end of growth there is unsure. In rev-vdW-DF2 at 200 to 400 °C a dose converts or removes nearly all of the main solid in the one layer within reach, so with a deeper reach it might go on. Near or below the simulated amounts of Cl*, I* and Si*, DFT's layers rebuild the face or react, so their saturation is unsure, and a real face may go on reacting.", "rev-vdW-DF2": 0.0, "r²SCAN+rVV10": 0.0, "optB88-vdW": 0.0, "RPBE": 0.0}, {"member": "NbCp(CO)4", "note": "The precursor's carbon has no sink in the model's main runs, so any that stays shuts the face, and limits the growth by assumption. A lack of deposition by the precursor alone, or a window's upper end, is therefore no sign that it's stable. In the other limit, if its carbon can also become graphite with no barrier, which may be too easy, the precursor alone first goes on depositing at 650 °C in rev-vdW-DF2. Near or below the simulated amounts of Nb(Cp)* and Si*, DFT's layers rebuild the face or react, so their saturation is unsure, and a real face may go on reacting.", "rev-vdW-DF2": 0.0, "r²SCAN+rVV10": 0.0, "optB88-vdW": 0.0, "RPBE": 0.0}, {"member": "NbF5", "note": "With shared crowding, 0 K. Its outcome depends on steps whose tops weren't found. At 150 °C in optB88-vdW the cycles don't settle, but swing, and their mean is given. Such swings need the model's uniform layer, and may not be real. Near or below the simulated amounts of F*, I* and Si*, DFT's layers rebuild the face or react, so their saturation is unsure, and a real face may go on reacting.", "rev-vdW-DF2": 200.0, "optB88-vdW": 200.0, "RPBE": 0.0}, {"member": "NbH3Cp2", "note": "The precursor's carbon has no sink in the model's main runs, so any that stays shuts the face, and limits the growth by assumption. A lack of deposition by the precursor alone, or a window's upper end, is therefore no sign that it's stable. In the other limit, if its carbon can also become graphite with no barrier, which may be too easy, the precursor alone first goes on depositing at 625 °C in rev-vdW-DF2. Near or below the simulated amounts of Nb(Cp)* and Si*, DFT's layers rebuild the face or react, so their saturation is unsure, and a real face may go on reacting.", "rev-vdW-DF2": 0.0, "r²SCAN+rVV10": 0.0, "optB88-vdW": 0.0, "RPBE": 0.0}, {"member": "NbI5", "note": "With shared crowding, 0 K. That rate is an upper bound, and the pressure can be several powers of ten off, so any etching, onset or end of growth there is unsure. In rev-vdW-DF2 NbI5's dose is over 10,000 times its vapour pressure at 50 to 75 °C, so it would probably just condense there. The model doesn't let it, so any growth there may be false. In rev-vdW-DF2 at 150 to 400 °C a dose converts or removes nearly all of the main solid in the one layer within reach, so with a deeper reach it might go on. Near or below the simulated amounts of I* and Si*, DFT's layers rebuild the face or react, so their saturation is unsure, and a real face may go on reacting.", "rev-vdW-DF2": 25.0, "r²SCAN+rVV10": 0.0, "RPBE": 0.0}]}]}